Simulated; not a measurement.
{"material": "amorphous Si₆₅Sr₁₈Mg₁₇ oxynitride with 10% N", "family": "silicate, aluminate and oxynitride glasses", "design": {"Al": 0, "Mg": 17, "Sr": 18, "La": 0, "Y": 0, "Sc": 0, "Ta": 0, "Ti": 0, "nitrogen": 10}, "nominal_atomic_percent": {"Si": 25.28, "Sr": 7.0, "Mg": 6.61, "O": 55.0, "N": 6.11}, "method": "One small cell of this glass, which a learned potential quenched from the melt. r²SCAN in the DFT code relaxed the atoms without spin, in a cell whose volume the potential had set, and HSE06 was run on the result. A gap lies between a cell's highest filled and lowest empty levels at Γ, so tail and defect states count. The formation energy is from the elements' crystals and O₂ and N₂ molecules, with no correction. The quench is many orders of magnitude faster than any real melt's, and the glass has no hydrogen or pores, so a deposited film may be denser or lighter. This composition may crystallise, unmix or lose nitrogen when it is really melted.", "check_against_measurements": "None of these values has been checked against measurements.", "atoms_in_the_cell": {"Mg": 5, "N": 4, "O": 43, "Si": 19, "Sr": 6}, "shows_crystalline_order": false, "formation_energy_ev_per_atom": -2.834, "r2scan_gap_ev": 3.366, "hse06_gap_ev": 4.269, "relaxation": {"converged": true, "steps": 7, "energy_change_ev": -0.071, "largest_force_left_ev_per_angstrom": 0.048}, "structure_from_the_learned_potential": {"cubic_cell_side_angstrom": 10.232, "positions_angstrom": {"Mg": [[4.565, 10.202, 8.767], [3.773, 6.189, 2.695], [5.505, 1.619, 5.95], [2.206, 1.815, 5.035], [3.087, 4.609, 5.283]], "N": [[7.802, 4.477, 7.754], [0.747, 4.365, 1.844], [6.239, 3.536, 5.557], [5.96, 4.414, 10.079]], "O": [[9.799, 4.83, 4.369], [9.644, 1.314, 8.689], [4.039, 1.233, 4.564], [1.951, 3.531, 4.073], [2.569, 3.123, 6.463], [8.724, 6.838, 3.106], [8.701, 4.413, 0.051], [4.043, 7.752, 5.343], [0.988, 9.602, 7.873], [2.072, 1.695, 8.658], [1.437, 8.564, 5.508], [4.456, 9.107, 0.084], [1.314, 0.106, 0.159], [5.466, 2.595, 2.946], [5.09, 10.181, 2.469], [0.666, 0.886, 5.727], [8.142, 0.646, 2.527], [8.089, 8.727, 0.658], [9.817, 2.496, 3.61], [7.738, 5.866, 5.455], [2.977, 1.372, 2.13], [3.478, 3.558, 0.798], [9.813, 7.255, 9.449], [3.94, 3.591, 8.573], [7.283, 6.554, 9.509], [9.163, 9.162, 6.111], [7.123, 0.613, 6.638], [4.571, 4.888, 3.903], [7.783, 8.861, 8.337], [6.609, 8.398, 5.888], [2.702, 6.023, 0.889], [4.793, 8.431, 7.796], [2.221, 6.736, 3.732], [7.245, 4.568, 3.26], [0.581, 0.306, 2.594], [5.245, 1.68, 9.941], [5.578, 6.066, 6.832], [2.177, 6.094, 6.281], [2.664, 9.052, 1.995], [4.974, 7.598, 2.139], [9.66, 2.184, 1.034], [1.066, 4.114, 9.733], [4.214, 1.235, 7.329]], "Si": [[7.375, 4.866, 9.359], [5.869, 3.905, 3.915], [0.524, 3.857, 3.47], [2.435, 7.306, 5.227], [2.173, 4.507, 0.754], [6.79, 4.92, 6.461], [1.905, 0.235, 1.656], [4.298, 8.961, 1.649], [0.517, 9.634, 6.297], [7.663, 9.325, 6.772], [9.539, 1.355, 2.488], [10.034, 3.712, 0.557], [4.79, 3.249, 9.97], [8.324, 7.839, 9.582], [4.403, 1.354, 3.001], [3.192, 2.424, 7.751], [8.353, 5.56, 3.978], [0.853, 0.656, 8.896], [5.226, 7.66, 6.472]], "Sr": [[0.532, 7.324, 1.766], [0.2, 5.719, 7.727], [7.622, 0.843, 10.22], [8.87, 2.298, 6.455], [4.759, 6.682, 9.586], [7.206, 8.687, 2.979]]}}, "structure_relaxed_by_dft": {"cubic_cell_side_angstrom": 10.232, "positions_angstrom": {"Mg": [[4.568, 10.185, 8.754], [3.788, 6.191, 2.701], [5.488, 1.611, 5.977], [2.209, 1.824, 5.048], [3.085, 4.628, 5.297]], "N": [[7.801, 4.478, 7.759], [0.756, 4.369, 1.861], [6.257, 3.52, 5.548], [5.977, 4.367, 10.115]], "O": [[9.798, 4.839, 4.365], [9.596, 1.269, 8.685], [4.038, 1.232, 4.563], [1.942, 3.548, 4.095], [2.606, 3.137, 6.455], [8.72, 6.837, 3.097], [8.753, 4.452, 0.011], [4.063, 7.731, 5.325], [0.995, 9.594, 7.872], [2.002, 1.737, 8.611], [1.453, 8.582, 5.493], [4.475, 9.086, 0.067], [1.307, 0.141, 0.149], [5.475, 2.585, 2.933], [5.088, 10.196, 2.444], [0.663, 0.898, 5.744], [8.157, 0.652, 2.53], [8.027, 8.747, 0.656], [9.825, 2.5, 3.594], [7.743, 5.857, 5.452], [2.962, 1.381, 2.149], [3.489, 3.548, 0.815], [9.8, 7.279, 9.497], [3.941, 3.586, 8.591], [7.275, 6.543, 9.515], [9.177, 9.166, 6.131], [7.111, 0.587, 6.637], [4.576, 4.881, 3.9], [7.788, 8.821, 8.318], [6.628, 8.375, 5.862], [2.707, 6.012, 0.888], [4.815, 8.419, 7.782], [2.231, 6.748, 3.727], [7.246, 4.579, 3.245], [0.578, 0.307, 2.574], [5.208, 1.648, 9.938], [5.58, 6.056, 6.815], [2.175, 6.126, 6.287], [2.671, 9.062, 1.963], [4.968, 7.606, 2.147], [9.666, 2.199, 1.02], [1.087, 4.122, 9.749], [4.189, 1.228, 7.348]], "Si": [[7.374, 4.858, 9.375], [5.879, 3.897, 3.902], [0.525, 3.862, 3.485], [2.448, 7.32, 5.221], [2.184, 4.491, 0.775], [6.795, 4.914, 6.454], [1.909, 0.243, 1.644], [4.308, 8.969, 1.63], [0.526, 9.637, 6.298], [7.667, 9.304, 6.768], [9.549, 1.365, 2.476], [10.047, 3.73, 0.561], [4.792, 3.221, 9.977], [8.293, 7.841, 9.594], [4.399, 1.359, 3.001], [3.184, 2.43, 7.756], [8.351, 5.564, 3.975], [0.83, 0.657, 8.878], [5.244, 7.652, 6.456]], "Sr": [[0.533, 7.286, 1.778], [0.179, 5.758, 7.773], [7.589, 0.879, 0.03], [8.848, 2.294, 6.482], [4.766, 6.678, 9.567], [7.198, 8.675, 2.985]]}}, "run_times": ["a learned potential's quench at 7 K/ps in LAMMPS, 4 melts to a run, 4 runs (396 to 399 atoms): 3,921 to 5,937 s each on 4 vCPUs (AMD EPYC).", "a learned potential's quench of 6 small cells in LAMMPS (77 atoms): 370 s on 4 vCPUs (AMD EPYC).", "r²SCAN relaxation, 6 runs (75 to 82 atoms): 22 to 45 s each on 16 vCPUs (AMD EPYC, Intel Xeon).", "r²SCAN single point, 6 runs (75 to 82 atoms): 6 to 12 s each on 16 vCPUs (AMD EPYC, Intel Xeon).", "HSE06 single point, 6 runs (75 to 82 atoms): 16 to 22 s each on 16 vCPUs (AMD EPYC, Intel Xeon)."]}